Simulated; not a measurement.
{"formula": "AgNb2F12", "space_group": "P-1", "property": "orbital make-up of the electronic states", "method": {"name": "r²SCAN+rVV10, with Löwdin's projections of the states", "program": "our DFT code", "known_error": "In our tests on 61 crystals, our DFT code and VASP agreed within 0.05 eV on a centre and 1 point on a share nine times in ten, but another choice of orbitals often changes a share by 10 to 60% of itself, and typically moves a centre by 0.1 eV, or by 0.3 for an early metal's d and 0.7 for a metal's p."}, "notes": ["Our DFT code projects the states on free atoms' orbitals, made orthogonal by Löwdin's method, and our own script averages over energy, so counts and shares are approximate.", "A shell's centre is the mean energy of the middle 80% of its filled states, over all its element's atoms, and its marks are the means around their 10% and 90% points. Its count includes its share of the bonds, so a formally empty shell has one too.", "What a shell has below the lowest energy that is counted, as in the 2s bands of N, O and F, is left out, so its count can be short.", "Energies are from the valence-band top, and states are counted down to −12 eV. A shell may have gaps between its marks, so its centre is a mean and needn't be a level. Weight in a distant band can pull a mark far out, and the centre too.", "The shares of the highest filled and the lowest empty state are means over any states that are degenerate with them. Those within 0.3 eV can differ, since a flatter band nearby can outweigh that state.", "The rest of the states lies in shells that aren't named, such as most elements' outer s, or in no orbital, as between the atoms. Most metals' empty p shells aren't projected on, so their neighbours' counts and shares take in part of that weight.", "The remaining notes are on the crystal's structure and ground state.", "Without a U, the gap in r²SCAN+rVV10 of a compound with moments on an open d shell can be several times too narrow.", "r²SCAN+rVV10 can choose the wrong magnetic order, or give one to a crystal that really has none."], "caution": "The crystal's structure or ground state is in some doubt; see the notes after the results.", "values": {"filled_shells": {"Ag 4d": {"electrons_per_atom": 9.2, "centre_eV": -1.92, "lower_mark_eV": -4.6, "upper_mark_eV": -0.2}, "Nb 4d": {"electrons_per_atom": 2.2, "centre_eV": -4.37, "lower_mark_eV": -5.3, "upper_mark_eV": -3.2}, "F 2p": {"electrons_per_atom": 5.5, "centre_eV": -2.91, "lower_mark_eV": -4.8, "upper_mark_eV": -1.7}}, "shares_within_0.3_eV_of_the_valence_band_top_percent": {"Ag 4d": 56, "F 2p": 40, "Nb 4d": 1, "the rest": 3}, "shares_within_0.3_eV_of_the_conduction_band_bottom_percent": {"Ag 4d": 62, "F 2p": 32, "Nb 4d": 2, "the rest": 3}, "shares_of_the_highest_filled_state_percent": {"Ag 4d": 64, "F 2p": 32, "the rest": 3}, "shares_of_the_lowest_empty_state_percent": {"Ag 4d": 63, "F 2p": 31, "Nb 4d": 3, "the rest": 3}, "other_spins_edge_below_the_valence_band_top_eV": 0.13, "other_spins_edge_above_the_conduction_band_bottom_eV": 3.17, "top_and_bottom_have_opposite_spins": false}, "structure": {"cell": {"a": 4.973, "b": 5.422, "c": 8.81, "alpha": 76.46, "beta": 88.35, "gamma": 65.26}, "sites": [["Ag", "1a", 0, 0, 0], ["Nb", "2i", 0.2326, 0.5262, 0.7211], ["F", "2i", 0.1677, 0.2449, 0.2736], ["F", "2i", 0.1807, 0.2804, 0.6239], ["F", "2i", 0.1997, 0.2779, 0.9244], ["F", "2i", 0.2873, 0.7415, 0.8659], ["F", "2i", 0.2954, 0.7512, 0.5453], ["F", "2i", 0.3526, 0.6892, 0.2254]], "relaxed_in": "r²SCAN+rVV10", "starting_structure": "a guess, made by putting other elements into another crystal's structure, and relaxing or resizing it with learned potentials"}, "ground_state": {"method": "r²SCAN+rVV10", "program": "our DFT code", "energy_above_hull_meV_per_atom": 0, "magnetic_order": "ferromagnetic", "kind_of_order_is_decided_in_this_method": false}, "notes_on_the_results": {"notes": ["The remaining notes are on the crystal's structure and ground state.", "The magnetic order is undecided, since the lowest states are too close to rank with confidence."]}, "run_times": {"this_property": ["Our DFT code, r²SCAN+rVV10 single point with density of states (15 atoms, 108 k-points, 1,008-point k-mesh for the density of states, spin-polarised): 77 s on 16 vCPUs (AMD EPYC)."]}}